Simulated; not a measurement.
{"formula": "Li2Mg3Ir2Al", "space_group": "P-4m2", "property": "Bader charges", "method": {"name": "r²SCAN, with Bader's analysis of the density", "program": "our DFT code", "known_error": "In our tests on over 100 crystals, our DFT code's and VASP's mean charges of an element differed by 0.01 e in the median, and by about 0.3 e at most, in perchlorates, where our DFT code's match a calculation with all the electrons."}, "notes": ["A Bader charge is not an oxidation state: in a salt it's usually smaller, and in an alloy it also counts how the atoms share the space.", "Our own script averages the atoms' charges, and gives any maximum of the density on a bond between two like atoms of a non-metal or metalloid to those atoms.", "Electrons between the atoms, as in an electride, count as an atom's unless the density has a maximum there.", "The values leave out spin–orbit coupling."], "values": {"mean_charges_e": {"Li": 0.84, "Mg": 1.51, "Ir": -3.87, "Al": 1.52}, "mean_basin_volumes_Å3": {"Li": 3.4, "Mg": 6.2, "Ir": 43.0, "Al": 9.3}}, "structure": {"cell": {"a": 4.396, "c": 6.242}, "sites": [["Li", "2g", 0, 0.5, 0.2581], ["Mg", "1a", 0, 0, 0], ["Mg", "1b", 0.5, 0.5, 0], ["Mg", "1c", 0.5, 0.5, 0.5], ["Ir", "2g", 0, 0.5, 0.7321], ["Al", "1d", 0, 0, 0.5]], "relaxed_in": "r²SCAN", "starting_structure": "a guess, made by putting other elements into another crystal's structure, and relaxing or resizing it with learned potentials"}, "ground_state": {"method": "r²SCAN", "program": "our DFT code", "energy_above_hull_meV_per_atom": 2, "magnetic_order": "none"}, "run_times": {"this_property": ["Our DFT code, r²SCAN single point with Bader charges (8 atoms, 720 k-points): 33 s on 4 vCPUs (Intel Xeon)."]}}